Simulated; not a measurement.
{"film": "amorphous In–Zn oxide (In:Zn = 1:3)", "defect": "one added F", "series": "Added F atoms in amorphous In–Zn oxide (In:Zn = 1:3), from site to site", "method": "Plane-wave PAW DFT in our DFT code, at the one k-point (¼, ¼, ¼) and at the film's own fixed lattice. r²SCAN found the structures, with the middle of a smooth cutoff at 330 eV in the searches and then at 540 eV. HSE06, DD-PBE0 and HISS are single points at those structures, at 510 eV. DD-PBE0 has 1/ε∞ = 0.252 of exact exchange, by the film's calculated ε∞, and HISS is a double range-separated hybrid. An even number of electrons was relaxed without spin, and then tested for a lower magnetic state in r²SCAN, but not in the hybrids. \"HSE06, relaxed\" is no single point, but has each structure converged again in HSE06. At each charge DFT relaxed starting structures about the site. Where a first round of those gave a form of the wanted sort, with an even number of electrons, a learned potential proposed more. The lowest form of that sort was taken, which needn't be the lowest in the cell. Where hops were searched, it then settled, step by step, into any lower minimum that it reaches with its charge kept, either over less than 0.2 eV or, if that minimum is no hop away, by a way no higher than its lowest hop. The film wasn't annealed about it. Only the ion F⁻ was searched, between the film's atoms or in the place of an O that it pushes out. The first starts lay within about 3.5 Å of the chosen O, and were followed wherever they relaxed to. A hop moves the defect by over 1.5 Å, or changes which anions are bonded to each other. It keeps its charge all the way, and in r²SCAN has a barrier back of at least 0.15 eV. Ways on which the charge leaves for a band weren't aimed at, and don't count. A move of under 2.5 Å counts only if the ion both loses a metal and gains one. Changing places with an O was hardly searched. A hop may only cross the void that it's in, and leaving that can take several times as much, so the lowest doesn't show how mobile it is. A hop's barrier is r²SCAN's highest saddle over the start, with no zero-point energy or correction for images. Where it has several, those within 0.1 eV of that one were tested too, and some lower ones, as where its prefactor is large. Its rate adds the waiting time over any of them that lengthens the wait by a quarter or more in some method. An untested one may still be the slowest. A rate is along that one way, and counts no time in any minimum but the start. A hop's end may fall further. A single hop may be undone, so these aren't the activation energies of diffusion. Climbing-image nudged elastic bands (NEBs) ran towards the likeliest neighbouring minima. A saddle was sought at each hump, and any that converged was relaxed down both sides, until saddles, or NEBs with no hump, joined the two ends, or a few rounds had run. The lowest hops found are given, with each sort of end in turn. Rates are from harmonic transition-state theory with quantum modes and no thermal expansion, times Skodje and Truhlar's tunnelling factor for a parabolic barrier. A prefactor is one saddle's rate divided by exp(−barrier/kT), so it includes the zero-point energy, which the barrier leaves out. Every method's rate has r²SCAN's prefactor, in which any other mode within 15 cm⁻¹ of zero counts as 15. The modes are the whole cell's, at the lower cutoff. Structures and charges are r²SCAN's. A way that was still unjoined after a few rounds of NEBs was dropped, unless those put it under every joined hop, in which case more were run. In, Ga and Zn count as bonded to O, F or N within 2.65, 2.35 and 2.5 Å, and to Cl within 0.35 more. Two anions are bonded within 2.1 Å, or 2.3 with Cl. A metal's count of O leaves out an added O₂. Its bond to O is broken or made if it passes that length by 0.15 Å on both sides.", "film's_making": "The film is modelled by 7 cubic, periodic and stoichiometric cells of 153 atoms, with no surface and no hydrogen of their own. A learned potential cooled each from a melt, at 30 K/ps from 1,900 to 700 K, at no pressure. Most compositions were cooled more slowly, but those like this one then tend to crystallise. 3 more of this film's cells were dropped for beginning to crystallise. r²SCAN relaxed the cells to zero pressure, though a cube keeps a shear stress of about 1 GPa, and aged them: it put a vacancy (neutral, and +2) or a proton at each O, or a hydride beside each metal atom, relaxed, undid that and relaxed again, and kept any form that was over 0.04 eV lower with no O–O or metal–metal bond. A wider search can still find lower ones. A sputtered or ALD film isn't made so, and its structure may differ.", "known_errors": "At 14 sites of seven such defects in two compositions, r²SCAN's search was repeated with about twice the starts and paths. Two, of F and Cl in an O's place, found lower starts and hadn't ended. Of the others' 14 lowest barriers, eight stayed within 0.05 eV, and six fell, by 3 to 23%, so a lower hop is often missed. Converged again in cells four times as large, in r²SCAN at the lower cutoff, 13 barriers moved by 0.06 eV (root mean square; 4% of their mean), and one of them by about 20%. Another, which moves 26 atoms, didn't converge there. At the same structures, 94 r²SCAN barriers, none of them O₂'s, differed in VASP by 0.05 eV (root mean square; 4% of their mean), and the oxide ion's by 9%. Against the RPA at the same structures, 131 barriers of F, Cl, N₂ and the oxide ion differed by 8% in r²SCAN, 4% in HSE06, 5% in DD-PBE0 and 14% in HISS (root mean squares, over their mean of 1.3 eV). These defects' prefactors weren't tested, and nor was the harmonic approximation.", "lab_check": "We know of no measured barrier or rate that is surely this defect's, so these values are unchecked.", "cell": {"atoms": "In18 Zn54 O81", "side_Å": 12.46, "film's_density_g/cm³": 6.03}, "site": "cell 6, site 146, an O that was chosen at random, apart from its cell's others", "charges": [{"charge": "−1", "start": {"it_is": "a fluoride ion", "its_anions": [{"atom": "F", "its_metals_(and_how_many_O_each_has)": "Zn at 2.03 Å (3 O), Zn at 2.09 Å (3 O), Zn at 2.26 Å (3 O)", "Bader_charge_e": -0.81}]}, "search": "21 relaxations at neighbouring places, 34 NEBs and 28 saddles, some of which may be the same", "hops": [{"hop": "F moves to another place", "its_move_Å": 4.53, "its_metals": {"kept": "none", "lost": "Zn3", "gained": "InZn3"}, "saddles_on_the_way": 1, "film's_change": {"furthest_move": "F by 4.53 Å", "move_over_0.5_Å": "1 F, 5 O and 2 Zn", "bonds_broken": "2 Zn–O", "bonds_made": "3 Zn–O"}, "saddle": {"its_unstable_mode_moves_most": "F", "its_anions": [{"atom": "F", "its_metals_(and_how_many_O_each_has)": "Zn at 1.94 Å (4 O), Zn at 1.95 Å (3 O), In at 2.48 Å (5 O)", "Bader_charge_e": -0.81}], "atoms_within_3.5_Å_of_the_moving_F_xyz": "F 0.00 0.00 0.00; Zn 0.11 1.14 -1.56; Zn 0.85 -0.47 1.69; O -0.58 -0.62 -2.29; In 0.50 -2.12 -1.19; O 0.54 -2.26 0.97; O -0.49 0.76 2.47; Zn -2.14 0.68 1.51; O 0.06 2.73 0.12; O -2.54 -0.99 0.78; O 2.08 1.08 -1.65; In -2.55 -1.02 -1.37; Zn 1.98 2.48 -0.10; Zn -1.44 -2.66 1.23; O -1.52 -2.92 -0.83", "imaginary_wavenumber_cm⁻¹": 73}, "end": {"it_is": "a fluoride ion", "its_anions": [{"atom": "F", "its_metals_(and_how_many_O_each_has)": "Zn at 1.93 Å (3 O), Zn at 2.13 Å (4 O), Zn at 2.25 Å (4 O), In at 2.34 Å (5 O)", "Bader_charge_e": -0.81}]}, "end_over_the_start_eV": {"r²SCAN": 0.85, "HSE06": 0.87, "DD-PBE0": 0.87, "HISS": 0.85, "HSE06, relaxed": 0.86}, "barrier_eV": {"r²SCAN": 1.29, "HSE06": 1.32, "DD-PBE0": 1.33, "HISS": 1.35, "HSE06, relaxed": 1.33}, "barrier's_range_across_methods": {"eV": 0.06, "percent_of_their_mean": 5}, "zero-point_change_eV": 0.0, "rates": {"100 °C": {"prefactor_THz": 3.4, "log10_of_the_rate_per_second": {"r²SCAN": -4.8, "HSE06": -5.4, "DD-PBE0": -5.4, "HISS": -5.7, "HSE06, relaxed": -5.4}, "range_in_decades": 0.8}, "250 °C": {"prefactor_THz": 3.5, "log10_of_the_rate_per_second": {"r²SCAN": 0.2, "HSE06": -0.2, "DD-PBE0": -0.2, "HISS": -0.4, "HSE06, relaxed": -0.2}, "range_in_decades": 0.6}, "400 °C": {"prefactor_THz": 3.5, "log10_of_the_rate_per_second": {"r²SCAN": 2.9, "HSE06": 2.6, "DD-PBE0": 2.6, "HISS": 2.5, "HSE06, relaxed": 2.6}, "range_in_decades": 0.5}}}, {"hop": "F moves to another place", "its_move_Å": 3.77, "its_metals": {"kept": "Zn", "lost": "Zn2", "gained": "Zn2"}, "saddles_on_the_way": 2, "film's_change": {"furthest_move": "F by 3.77 Å", "move_over_0.5_Å": "1 F, 3 O and 1 Zn", "bonds_broken": "1 Zn–O", "bonds_made": "1 Zn–O"}, "saddle": {"its_unstable_mode_moves_most": "O", "its_anions": [{"atom": "F", "its_metals_(and_how_many_O_each_has)": "Zn at 1.95 Å (3 O), Zn at 2.37 Å (4 O), Zn at 2.41 Å (4 O)", "Bader_charge_e": -0.8}], "moving_O's_metals": "Zn at 1.92 Å (4 O), Zn at 2.02 Å (4 O), In at 2.07 Å (5 O)", "atoms_within_3.5_Å_of_the_moving_O_xyz": "O 0.00 0.00 0.00; Zn -0.67 0.55 -1.71; Zn -0.58 1.61 1.08; In 1.34 -1.58 0.07; F 1.69 0.67 -1.82; O -1.39 2.22 -0.58; Zn 1.56 2.24 -0.66; Zn -2.42 -0.81 1.18; O -1.66 0.62 2.26; O 1.21 -1.52 2.23; O -1.45 -2.51 1.04; Zn -1.21 -2.76 -0.85; O 0.59 -2.75 -1.47; O 0.77 3.10 1.09; Zn 1.46 0.11 3.08", "imaginary_wavenumber_cm⁻¹": 101}, "end": {"it_is": "a fluoride ion", "its_anions": [{"atom": "F", "its_metals_(and_how_many_O_each_has)": "Zn at 2.02 Å (3 O), Zn at 2.11 Å (4 O), Zn at 2.12 Å (4 O)", "Bader_charge_e": -0.81}]}, "end_over_the_start_eV": {"r²SCAN": 1.0, "HSE06": 1.0, "DD-PBE0": 1.0, "HISS": 0.97, "HSE06, relaxed": 1.0}, "barrier_eV": {"r²SCAN": 1.48, "HSE06": 1.5, "DD-PBE0": 1.5, "HISS": 1.56, "HSE06, relaxed": 1.49}, "barrier's_range_across_methods": {"eV": 0.08, "percent_of_their_mean": 5}, "zero-point_change_eV": -0.01, "rates": {"100 °C": {"prefactor_THz": 10.0, "log10_of_the_rate_per_second": {"r²SCAN": -7.0, "HSE06": -7.2, "DD-PBE0": -7.3, "HISS": -8.1, "HSE06, relaxed": -7.2}, "range_in_decades": 1.0}, "250 °C": {"prefactor_THz": 10.0, "log10_of_the_rate_per_second": {"r²SCAN": -1.3, "HSE06": -1.4, "DD-PBE0": -1.5, "HISS": -2.0, "HSE06, relaxed": -1.4}, "range_in_decades": 0.7}, "400 °C": {"prefactor_THz": 10.0, "log10_of_the_rate_per_second": {"r²SCAN": 1.9, "HSE06": 1.8, "DD-PBE0": 1.8, "HISS": 1.3, "HSE06, relaxed": 1.8}, "range_in_decades": 0.6}}}], "barriers_of_the_other_hops_that_were_found,_in_r²SCAN_at_the_lower_cutoff_eV": [1.65, 1.95, 1.99, 2.46]}], "note_on_the_runs": "A run of rough relaxations has up to four, with the time of all and the steps of the longest.", "run_times": ["rough r²SCAN relaxations of a search, in our DFT code, 6 runs (154 atoms): 107 to 695 s each on 4 vCPUs (AMD EPYC, AMD EPYC 9755).", "rough r²SCAN bands, with their saddles and descents, in our DFT code, 34 runs (154 atoms): 449 to 8,023 s each on 4 vCPUs (AMD EPYC, Intel Xeon).", "r²SCAN saddle search and single point, in our DFT code, 2 runs (154 atoms): 220 to 343 s each on 8 vCPUs (AMD EPYC 9755).", "single points in HSE06, DD-PBE0, HISS, with the search for lower states, in our DFT code, 4 runs (154 atoms): 35 to 63 s each on one H100.", "HSE06 saddle search and single point, in our DFT code, 2 runs (154 atoms): 24 to 27 s each on one H100.", "r²SCAN relaxation and single point, in our DFT code, 2 runs (154 atoms): 200 to 228 s each on 8 vCPUs (AMD EPYC 9755).", "HSE06 relaxation and single point, in our DFT code, 2 runs (154 atoms): 20 to 21 s each on one H100.", "the whole cell's rough r²SCAN force constants, by finite differences, in our DFT code, 3 runs (154 atoms): 153 to 162 s each on one H100."]}